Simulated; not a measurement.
{"series": "Reactions with N2H4 in the gas: protolysis, by its H–NH2NH, at a precursor's hfac", "what_changes": "the precursor, which may be a fragment of one or the product of its earlier exchanges, and may never have been made", "about": "These values are gathered from the members' own records, and the series may have further members that aren't given here. A pair of members is compared in the methods that have both. The methods disagree on it if two put it in opposite orders, each by more than any stated margin, and it's otherwise too close to tell if one is within that margin. Signs are counted likewise. A percentage is null where the mean size is within the margin. Agreement between methods doesn't show that they're right.", "quantities": [{"quantity": "the reaction's enthalpy at 298 K, in kJ/mol", "methods_and_checks": ["Single points in def2-TZVPD in PySCF, on ωB97X-D3(BJ) structures (or in a few cases ωB97X-V's) that the learned potential OrbMol-v2 proposed, with harmonic thermal terms. Each is one reaction of free molecules in the gas, which was listed by rule, and the pair may react faster in another way. Against measurements on small molecules, ωB97M-V missed three of our five marks. Its reaction enthalpies are off by 7 kJ/mol on average (8%) in 27 cases with no transition metal, which passed, and by 20 (24%) in 14 with one, which missed. Its 16 rates of abstraction are off threefold on average, which passed. Its 12 other rates are off twentyfold, and their changes between like cases by 106%, which missed. The worst are its only two of transition metals: Ti(NMe2)4 with NH3 is ten million times too slow, for no known reason, and Fe(CO)4 with H2, which changes spin, 20,000 times too fast. Its 20 activation energies are off by 7 kJ/mol (42%), which missed. In that order CCSD(T), which lacks that Ti case, is off by 6%, 16%, elevenfold, eightfold and 21%. Four more cases have no calculated rate. Nearly all the rates are of silanes and germanes, and none is of Mo, W, Ru, Rh or Ir, nor of an exchange between centres, a silylation, an addition to an oxo or a transfer of O."], "members": [{"member": "Cu(hfac)(vtms) + N2H4 → Cu(NH2NH)(vtms) + Hhfac (vtms is vinyltrimethylsilane, SiC5H12) (hfac is hexafluoroacetylacetonate, C5HO2F6)", "ωB97M-V": 160.6, "PW6B95-D3(BJ)": 160.0, "PBE0-D3(BJ)": 154.3, "r²SCAN-D4": 156.2}, {"member": "Ir(hfac)(CO)2 + N2H4 → Ir(NH2NH)(CO)2 + Hhfac (hfac is hexafluoroacetylacetonate, C5HO2F6)", "ωB97M-V": 80.0, "PW6B95-D3(BJ)": 77.0, "PBE0-D3(BJ)": 71.5, "r²SCAN-D4": 73.3}, {"member": "Rh(hfac)(CO)2 + N2H4 → Rh(NH2NH)(CO)2 + Hhfac (hfac is hexafluoroacetylacetonate, C5HO2F6)", "ωB97M-V": 81.2, "PW6B95-D3(BJ)": 75.1, "PBE0-D3(BJ)": 68.4, "r²SCAN-D4": 66.3}], "agreement": {"margin": 4.0, "all methods": {"on_each_member's_sign": {"agree": 3, "disagree": 0}, "on_each_pair's_order": {"agree": 2, "disagree": 0, "too_close_to_tell": 1}}, "PW6B95-D3(BJ) against ωB97M-V": {"on_each_member's_sign": {"agree": 3, "disagree": 0}, "on_each_pair's_order": {"agree": 2, "disagree": 0, "too_close_to_tell": 1}, "mean_difference": -3.23, "mean_absolute_difference_as_percent_of_the_mean_size": 3.0, "mean_absolute_difference_in_changes_between_members_as_percent_of_their_mean_size": 6.8}, "PBE0-D3(BJ) against ωB97M-V": {"on_each_member's_sign": {"agree": 3, "disagree": 0}, "on_each_pair's_order": {"agree": 2, "disagree": 0, "too_close_to_tell": 1}, "mean_difference": -9.2, "mean_absolute_difference_as_percent_of_the_mean_size": 8.6, "mean_absolute_difference_in_changes_between_members_as_percent_of_their_mean_size": 8.1}, "r²SCAN-D4 against ωB97M-V": {"on_each_member's_sign": {"agree": 3, "disagree": 0}, "on_each_pair's_order": {"agree": 2, "disagree": 0, "too_close_to_tell": 1}, "mean_difference": -8.67, "mean_absolute_difference_as_percent_of_the_mean_size": 8.1, "mean_absolute_difference_in_changes_between_members_as_percent_of_their_mean_size": 13.0}}}]}